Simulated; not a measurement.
{"formula": "Au2B2Se3S", "space_group": "C2", "property": "Bader charges", "method": {"name": "r²SCAN, with Bader's analysis of the density", "program": "our DFT code", "known_error": "In our tests on over 100 crystals, our DFT code's and VASP's mean charges of an element differed by 0.01 e in the median, and by about 0.3 e at most, in perchlorates, where our DFT code's match a calculation with all the electrons."}, "notes": ["A Bader charge is not an oxidation state: in a salt it's usually smaller, and in an alloy it also counts how the atoms share the space.", "Our own script averages the atoms' charges, and gives any maximum of the density on a bond between two like atoms of a non-metal or metalloid to those atoms.", "The values leave out spin–orbit coupling.", "The remaining notes are on the crystal's structure and ground state.", "The gap in r²SCAN is typically 20 to 30% too narrow, by our tests."], "caution": "The crystal's structure or ground state is in some doubt; see the notes after the results.", "structure": {"cell": {"a": 10.797, "b": 5.687, "c": 5.507, "beta": 120.98}, "sites": [["Au", "4c", 0.1133, 0, 0.7947], ["B", "4c", 0.1219, 0.5025, 0.3771], ["Se", "2a", 0, 0.69, 0], ["Se", "4c", 0.2313, 0.2325, 0.3024], ["S", "2b", 0, 0.3539, 0.5]], "relaxed_in": "r²SCAN", "starting_structure": "a guess, made by putting other elements into a structure that a learned potential had relaxed, and scaling its cell"}, "values": {"mean_charges_e": {"Au": 0.12, "B": 0.95, "Se": -0.41, "S": -0.91}, "mean_basin_volumes_Å3": {"Au": 22.2, "B": 6.5, "Se": 22.5, "S": 20.2}}, "ground_state": {"method": "r²SCAN", "program": "our DFT code", "energy_above_hull_meV_per_atom": 235, "magnetic_order": "none"}, "notes_on_the_results": {"notes": ["The remaining notes are on the crystal's structure and ground state.", "The crystal's relaxation moved far from the starting structure."]}, "run_times": {"this_property": ["Our DFT code, r²SCAN single point with Bader charges (8 atoms, 245 k-points): 28 s on 4 vCPUs (AMD EPYC)."]}}